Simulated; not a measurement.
{"formula": "Fe2Co4AlSi", "space_group": "R-3m", "property": "plasma frequency and Fermi velocity", "method": {"name": "r²SCAN", "program": "The DFT code and BoltzTraP2 26.3.1", "known_error": "In our tests on 28 metals, its plasma frequencies missed the measured ones by 13% in the median and were mostly too high, most of all in the magnets Fe and FeSn, at 1.7 and 2.6 times the measured."}, "notes": ["BoltzTraP2 interpolated the bands from 4925 irreducible k-points. The sums over the Fermi surface are at 300 K, without spin–orbit coupling. The plasma frequency is Drude's, unscreened. All electrons are taken to have one mean free path λ, which isn't calculated. Correlations that make electrons heavier are left out.", "These are the figures of the magnetic order that is given, and can change much with that order.", "The remaining notes are on the crystal's structure and ground state.", "r²SCAN can give a metal moments that are too large, or that the real one lacks, and can choose the wrong order."], "values": {"plasma_frequency_eV": 5.35, "rms_fermi_velocity_1e5_m_per_s": 8.74, "resistivity_times_mean_free_path_1e-16_ohm_m2": 15.5, "lowest_plasma_frequency_eV": 4.8, "highest_plasma_frequency_eV": 5.61, "resistivity_times_mean_free_path_along_best_axis_1e-16_ohm_m2": 14.3, "resistivity_times_mean_free_path_along_worst_axis_1e-16_ohm_m2": 18.6, "spin_polarisation_of_current_percent": 100}, "structure": {"cell": {"a": 3.979, "c": 19.494}, "sites": [["Fe", "6c", 0, 0, 0.2507], ["Co", "6c", 0, 0, 0.1273], ["Co", "6c", 0, 0, 0.3775], ["Al", "3a", 0, 0, 0], ["Si", "3b", 0, 0, 0.5]], "relaxed_in": "r²SCAN", "starting_structure": "a guess, made by putting other elements into another crystal's structure, and relaxing or resizing it with learned potentials"}, "ground_state": {"method": "r²SCAN", "program": "dft", "energy_above_hull_meV_per_atom": 0, "magnetic_order": "ferromagnetic"}, "notes_on_the_results": {"notes": ["The plasma frequency is 5.61 eV in the ab plane and 4.80 along c, with a root mean square of 5.35.", "The resistivity times λ is 14.3 × 10⁻¹⁶ Ω m² in the ab plane and 18.6 along c, with a harmonic mean of 15.5.", "The mean plasma frequency is 5.35 eV for the majority spin and 0.00 eV for the minority spin, which add in squares. In these sums the two spins have 0.16 and 0.00 states per eV and atom. With one relaxation time, the current's spin polarisation is 100%, in favour of the majority spin."]}, "run_times": {"this_property": ["r²SCAN single point with band energies, 21 runs (8 atoms, 1,323 k-points, spin-polarised): from 15 s (bands at 98 k-points) to 27 s (bands at 547 k-points) on 16 vCPUs (AMD EPYC), summing to 7.5 min.", "BoltzTraP2, band interpolation and Boltzmann transport, 4 runs (8 atoms, 10 bands): from 21 s (663 irreducible k-points) to 47 s (1,794 irreducible k-points) on 4 vCPUs (AMD EPYC), summing to 2.1 min.", "BoltzTraP2, band interpolation and Boltzmann transport (8 atoms, 10 bands, 4,925 irreducible k-points): 3.0 min on 32 vCPUs (AMD EPYC).", "Together these used 3.8 vCPU-hours."]}}